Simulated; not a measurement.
{"formula": "Hf4VBi2", "space_group": "I4/mcm", "property": "orbital make-up of the electronic states", "method": {"name": "r²SCAN, with Löwdin's projections of the states", "program": "our DFT code", "known_error": "In our tests on 61 crystals, our DFT code and VASP agreed within 0.05 eV on a centre and 1 point on a share nine times in ten, but another choice of orbitals often changes a share by 10 to 60% of itself, and typically moves a centre by 0.1 eV, or by 0.3 for an early metal's d and 0.7 for a metal's p."}, "notes": ["Our DFT code projects the states on free atoms' orbitals, made orthogonal by Löwdin's method, and our own script averages over energy, so counts and shares are approximate.", "A shell's centre is the mean energy of the middle 80% of its filled states, over all its element's atoms, and its marks are the means around their 10% and 90% points. Its count includes its share of the bonds, so a formally empty shell has one too.", "Energies are from the Fermi level, and states are counted down to −17 eV. A shell may have gaps between its marks, so its centre is a mean and needn't be a level. Weight in a distant band can pull a mark far out, and the centre too.", "Densities of states are of both spins, and are converged to about 5%, except beside narrow peaks and in dips. Those at the Fermi level are averaged over about 0.1 eV, so beside a steep edge they take in its tail.", "The rest of the states lies in shells that aren't named, such as most elements' outer s, or in no orbital, as between the atoms. Most metals' empty p shells aren't projected on, so their neighbours' counts and shares take in part of that weight.", "These states are calculated without spin–orbit coupling, which would split Bi 6p and Hf 5d."], "values": {"filled_shells": {"Hf 5d": {"electrons_per_atom": 3.0, "centre_eV": -1.63, "lower_mark_eV": -4.4, "upper_mark_eV": -0.3}, "V 3d": {"electrons_per_atom": 3.9, "centre_eV": -1.32, "lower_mark_eV": -2.5, "upper_mark_eV": -0.6}, "Bi 6s": {"electrons_per_atom": 1.7, "centre_eV": -10.98, "lower_mark_eV": -11.5, "upper_mark_eV": -7.8}, "Bi 6p": {"electrons_per_atom": 3.7, "centre_eV": -2.57, "lower_mark_eV": -4.7, "upper_mark_eV": -0.7}}, "states_at_the_fermi_level_per_eV_per_atom": 0.73, "mean_states_per_eV_per_atom_in_ranges_from_the_fermi_level": {"−1.5 to 0 eV": 1.09, "−0.3 to 0 eV": 0.77, "0 to 0.3 eV": 0.43, "0 to 1.5 eV": 0.51}, "shares_at_the_fermi_level_percent": {"Hf 5d": 78, "V 3d": 7, "Bi 6p": 6, "the rest": 8}, "states_at_the_fermi_level_per_eV_per_atom_of_its_element": {"Hf 5d": 1.0, "V 3d": 0.37, "Bi 6s": 0.005, "Bi 6p": 0.16}}, "structure": {"cell": {"a": 11.05, "c": 5.454}, "sites": [["Hf", "16k", 0.0813, 0.1954, 0], ["V", "4a", 0, 0, 0.25], ["Bi", "8h", 0.1401, 0.6401, 0]], "relaxed_in": "r²SCAN", "starting_structure": "a guess, made by putting other elements into another crystal's structure, and relaxing or resizing it with learned potentials"}, "ground_state": {"method": "r²SCAN", "program": "our DFT code", "energy_above_hull_meV_per_atom": 0, "magnetic_order": "none"}, "notes_on_the_results": {"notes": ["Within 1.5 eV of the Fermi level the density of states, per eV and atom and averaged over about 0.1 eV, is highest (1.68) at −0.80 eV. It stays above half of that from −1.28 to −0.28 eV. Within 1.5 eV of the Fermi level it is lowest (0.19) at +0.45 eV."]}, "run_times": {"this_property": ["Our DFT code, r²SCAN single point with density of states (14 atoms, 7×7×7 k-mesh, 14×14×14 k-mesh for the density of states): 64 s on 16 vCPUs (AMD EPYC)."]}}